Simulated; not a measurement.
{"property": "nucleation of a metal on a surface: a small cluster, flat against heaped", "metal": "Ir", "atoms": 3, "substrate": "bare monoclinic ZrO₂(-111)", "series": ["Ir clusters on bare monoclinic ZrO₂(-111), by the number of atoms", "Clusters of 3 atoms on bare monoclinic ZrO₂(-111), by the metal", "Clusters of 3 Ir atoms, by the substrate"], "slab": "The slab was cut from the bulk crystal, with 3 trilayers, of which the lowest is held. Its back is bare and relaxed. Its cell has 108 atoms.", "method": "Plane-wave PAW DFT, with a dipole correction, a 2×2 k-mesh and 0.03 eV of Gaussian smearing, from which the energies are extrapolated to none. r²SCAN+rVV10 (cutoff 570 eV) chose the structures. PBEsol (510 eV) and rev-vdW-DF2 (510 eV) relaxed those again wherever they give a value, with no wider search. All are on r²SCAN+rVV10's lattice. In the DFT code each final energy had a search for lower electronic states with collinear spins, which doesn't try every magnetic order. There is no spin–orbit, zero-point or thermal term, and no vibrations were calculated. The free atom is in each method's lowest state, which needn't be the real atom's.", "search": "The learned potentials PET-MAD-S v1.6.0 and PET-OMat-S v1.0.0 (with D3) and a third one relaxed 370 random, grown and altered starts, and any that split or came within 4.3 Å of its periodic image was dropped. r²SCAN+rVV10 at 450 eV on a 1×1 k-mesh shifted off Γ began to relax 21 of their low structures, and went on with 7, of which 4 had the full settings. A potential also chose some of the relaxations' steps, but every structure here ends on DFT's own forces (at most 0.06 eV/Å, or 0.08 in the other relaxed methods).", "definitions": "A cluster is heaped if an atom sits on top of others, or stands over 1.2 Å above one and clearly further from the slab, so an upright one counts. Any other is called flat, and can be tilted, puckered or even three-dimensional. Either may be a saddle. One under which a bond of the slab has parted counts apart, as reacted. Reactions, alloying and defects weren't searched for. But for their difference, the energies are of the lower of flat and heaped, and a positive binding is a gain.", "known_errors": "This method missed our own marks against measurements. In r²SCAN+rVV10, dimers' binding on metals had a median error of 47% (0.09 eV; always guessing the measured median gives 34%), too strong in 6 of 14, with the right sign in 10 of 11 changes over 0.1 eV. Lone atoms' binding, nearly all on metals, had a median error of 26% (0.53 eV; always guessing the measured median gives 15%), too strong in 21 of 26, with the right sign in 48 of 62 changes over 0.1 eV. Whether the flat cluster of six is the lower gave the observed wetting in 50 of 59 pairs, and wrongly said 'wets' in 9 and 'does not wet' in 0, while guessing that metals alone are wetted gets 50. No nitride, silica or passivated face was among these. A search of twice the effort from another seed, on 25 random pairs of this sort, ended over 0.1 eV lower for 8 of 129 structures and as much higher for 1 (by at most 1.2 eV, or 11% of that one's binding against free atoms). It found 6 forms that the first hadn't, and missed 3. With a denser mesh (and a metal one layer thicker) or a wider sheet, the binding per atom of 12 clusters of four against free atoms moved by at most 0.09 eV (2%). Heaped less flat moved by at most 0.11 eV (10% of its mean size), but for one case whose new search missed the lowest heap, by 2.0 eV.", "doubts": ["Some of these results are doubtful; see the notes after them."], "energies_eV": {"heaped less flat, for the whole cluster (positive if flat is lower)": {"r²SCAN+rVV10": -0.67, "PBEsol": -0.81, "rev-vdW-DF2": -0.78}, "binding per atom, against lone adatoms": {"r²SCAN+rVV10": 1.6, "PBEsol": 1.65, "rev-vdW-DF2": 1.67}, "binding of the last atom, against a lone adatom": {"r²SCAN+rVV10": 2.56, "PBEsol": 2.79, "rev-vdW-DF2": 2.76}, "energy per atom over the bulk metal": {"r²SCAN+rVV10": 2.87, "PBEsol": 2.93, "rev-vdW-DF2": 2.77}, "binding per atom, against free atoms": {"r²SCAN+rVV10": 4.71, "PBEsol": 5.44, "rev-vdW-DF2": 4.94}}, "agreement_on_the_sign": {"heaped less flat, for the whole cluster (positive if flat is lower)": "all 3 methods agree", "binding per atom, against lone adatoms": "all 3 methods agree"}, "reacted_over_the_lowest_intact_in_r²SCAN+rVV10_eV": -0.25, "structures_in_r²SCAN+rVV10": {"surface_cell_ang": [[11.97, 0.0], [-4.98, 11.11]], "flat": {"shape": "planar", "raised_atoms": 0, "distances_between_neighbours_ang": [2.47, 2.48, 2.54], "each_atom's_nearest_in_the_slab_ang": ["O 2.04", "O 2.13, O 2.30", "O 2.13"], "heights_over_the_clean_slab's_highest_atom_but_H_ang": [0.58, 0.62, 1.08], "largest_move_of_a_slab_atom_but_H_ang": 0.51, "bader_charge_e": -0.02, "atoms'_Hirshfeld_moments_muB": [0.5, -0.7, 1.2], "moment_of_the_cell_muB": 1.0, "highest_filled_and_lowest_empty_level_on_the_mesh_from_the_vacuum_eV": [-5.1, -4.02], "binding_within_the_cluster_lifted_off_and_frozen_eV": 7.55, "binding_of_that_frozen_cluster_to_the_slab_eV": 5.9, "distance_to_its_periodic_image_ang": 9.7, "atoms_from_its_middle_ang": ["Ir -0.94 -1.09 -0.18", "Ir -0.41 1.39 -0.14", "Ir 1.35 -0.30 0.32"], "nearest_slab_atoms_ang": ["O -1.58 -1.20 -2.10", "O -0.65 3.43 -0.70", "O 2.57 -1.09 -1.24", "O -0.79 1.28 -2.40", "O -1.18 -3.41 -0.72", "Zr 0.49 -0.55 -2.22", "Zr 0.62 2.86 -2.27", "Zr -2.75 0.64 -1.89", "Zr -2.89 -2.86 -1.68", "O -3.93 -0.97 -1.21", "Zr 3.58 0.95 -1.60"]}, "heaped": {"shape": "planar", "raised_atoms": 1, "distances_between_neighbours_ang": [2.31, 2.4, 2.65], "each_atom's_nearest_in_the_slab_ang": ["O 2.07, O 2.08", "Zr 4.05", "O 2.12, O 2.18"], "heights_over_the_clean_slab's_highest_atom_but_H_ang": [0.68, 2.48, 0.42], "largest_move_of_a_slab_atom_but_H_ang": 0.56, "bader_charge_e": -0.04, "atoms'_Hirshfeld_moments_muB": [0.0, 0.9, 0.1], "moment_of_the_cell_muB": 1.0, "highest_filled_and_lowest_empty_level_on_the_mesh_from_the_vacuum_eV": [-4.66, -3.85], "binding_within_the_cluster_lifted_off_and_frozen_eV": 7.76, "binding_of_that_frozen_cluster_to_the_slab_eV": 6.36, "distance_to_its_periodic_image_ang": 10.0, "atoms_from_its_middle_ang": ["Ir -0.26 -1.33 -0.51", "Ir 0.20 0.05 1.29", "Ir 0.06 1.28 -0.77"], "nearest_slab_atoms_ang": ["O -0.46 -3.29 -1.12", "O -0.87 -1.14 -2.49", "O -0.12 1.38 -2.89", "O 0.00 3.43 -1.17", "Zr 1.19 -0.45 -2.60", "Zr -2.09 0.73 -2.34", "Zr 1.30 2.95 -2.71", "Zr -2.24 -2.75 -2.13", "O -3.28 -0.88 -1.68", "O -2.69 2.87 -1.74"]}, "reacted": {"shape": "planar", "distances_between_neighbours_ang": [2.37, 2.42, 2.63], "each_atom's_nearest_in_the_slab_ang": ["O 1.97", "O 1.90", "O 1.85"], "heights_over_the_clean_slab's_highest_atom_but_H_ang": [0.81, 0.85, 0.75], "slab_bonds_parted": {"O–Zr": 4}, "largest_move_of_a_slab_atom_but_H_ang": 2.23, "bader_charge_e": -0.13, "atoms'_Hirshfeld_moments_muB": [0.8, 1.0, 0.6], "moment_of_the_cell_muB": 3.0, "highest_filled_and_lowest_empty_level_on_the_mesh_from_the_vacuum_eV": [-5.72, -4.98], "distance_to_its_periodic_image_ang": 9.9, "atoms_from_its_middle_ang": ["Ir 0.78 1.26 0.01", "Ir -1.33 0.09 0.05", "Ir 0.55 -1.35 -0.05"], "nearest_slab_atoms_ang": ["O 1.28 -3.02 0.31", "O -3.22 -0.02 0.16", "O 1.12 3.09 -0.64", "Zr -0.48 2.51 -2.08", "Zr 2.14 -0.12 -1.97", "Zr -0.98 -1.45 -2.37", "O -2.46 1.93 -1.96", "O 0.15 0.53 -2.80", "Zr -3.85 0.38 -1.67", "Zr 2.09 -3.70 -1.44", "O 3.17 -1.87 -1.89", "O 0.17 -3.21 -2.86"]}}, "lone_adatom": {"binding_against_the_free_atom_eV": {"r²SCAN+rVV10": 3.11, "PBEsol": 3.8, "rev-vdW-DF2": 3.27}, "in_r²SCAN+rVV10": {"each_atom's_nearest_in_the_slab_ang": ["O 2.07, O 2.21, O 2.25"], "heights_over_the_clean_slab's_highest_atom_but_H_ang": [0.27], "largest_move_of_a_slab_atom_but_H_ang": 0.85, "bader_charge_e": 0.01, "atoms'_Hirshfeld_moments_muB": [0.9], "moment_of_the_cell_muB": 1.0, "highest_filled_and_lowest_empty_level_on_the_mesh_from_the_vacuum_eV": [-4.93, -3.0]}}, "free_atom's_unpaired_electrons": {"r²SCAN+rVV10": 3.0, "PBEsol": 3.0, "rev-vdW-DF2": 3.0, "HSE06+D3(BJ)": 3.0}, "bulk_metal_cohesive_energy_eV": {"r²SCAN+rVV10": 7.58, "PBEsol": 8.38, "rev-vdW-DF2": 7.71}, "clean_slab_in_r²SCAN+rVV10": {"band_edges_from_the_vacuum_on_a_2x2_mesh_through_Gamma_eV": [-6.85, -2.73]}, "other_runs": "Those of the lone adatom, the clean slab and the other references are in this pair's record of two atoms, and each smaller cluster's in its own.", "notes_on_the_results": {"doubts": ["With 1, 2 and 3 Ir a reacted structure lies lower in r²SCAN+rVV10, so the intact ones that the energies use are only metastable."]}, "run_times": ["relaxations with a learned potential, and not DFT, 4 runs (111 atoms): 1 to 16 s each on one shared H100.", "search for a cluster's structures on the learned potential PET-MAD-S v1.6.0 (111 atoms): 891 s on 8 vCPUs (AMD EPYC).", "search for a cluster's structures on the learned potential PET-OMat-S v1.0.0 (111 atoms): 482 s on 8 vCPUs (Intel Xeon).", "r²SCAN+rVV10 points of a first look at a cluster, in the DFT code, 12 runs (111 atoms): 303 to 959 s each on 8 vCPUs (AMD EPYC, AMD EPYC 9755, Intel Xeon).", "r²SCAN+rVV10 points of a first look at a cluster (first steps chosen on PET-MAD-S v1.6.0, corrected to them), in the DFT code, 3 runs (111 atoms): 294 to 795 s each on 8 vCPUs (AMD EPYC, Intel Xeon).", "r²SCAN+rVV10 points of a first look at a cluster (first steps chosen on PET-OMat-S v1.0.0, corrected to them), in the DFT code, 6 runs (111 atoms): 354 to 945 s each on 8 vCPUs (AMD EPYC 9755, Intel Xeon).", "r²SCAN+rVV10 points that relax a cluster, in the DFT code, 2 runs (111 atoms): 296 to 332 s each on 8 vCPUs (AMD EPYC, AMD EPYC 9755).", "r²SCAN+rVV10 points that relax a cluster (first steps chosen on PET-OMat-S v1.0.0, corrected to them), in the DFT code, 2 runs (111 atoms): 303 to 526 s each on 8 vCPUs (AMD EPYC, AMD EPYC 9755).", "r²SCAN+rVV10 points that relax a cluster (first steps chosen on PET-MAD-S v1.6.0, corrected to them), in the DFT code, 3 runs (111 atoms): 281 to 558 s each on 8 vCPUs (AMD EPYC).", "r²SCAN+rVV10 points that relax a cluster, with the search for lower states, in the DFT code (111 atoms): 1,385 s on 16 vCPUs (Intel Xeon 6975P-C).", "r²SCAN+rVV10 points that relax a cluster, with the search for lower states (first steps chosen on PET-MAD-S v1.6.0, corrected to them), in the DFT code, 3 runs (111 atoms): 1,027 to 1,436 s each on 16 vCPUs (AMD EPYC 9755, Intel Xeon 6975P-C, Intel Xeon Platinum 8488C).", "PBEsol points that relax a cluster, with the search for lower states, in the DFT code (111 atoms): 621 s on 16 vCPUs (AMD EPYC).", "rev-vdW-DF2 points that relax a cluster, with the search for lower states, in the DFT code (111 atoms): 942 s on 16 vCPUs (AMD EPYC).", "r²SCAN+rVV10 single points of a cluster lifted off its slab, with the search for lower states, in the DFT code, 2 runs (3 atoms): 496 to 767 s each on 8 vCPUs (Intel Xeon).", "PBEsol points that relax a cluster, with the search for lower states (first steps chosen on PET-MAD-S v1.6.0, corrected to them), in the DFT code (111 atoms): 365 s on 16 vCPUs (AMD EPYC).", "rev-vdW-DF2 points that relax a cluster, with the search for lower states (first steps chosen on PET-MAD-S v1.6.0, corrected to them), in the DFT code (111 atoms): 431 s on 16 vCPUs (Intel Xeon)."]}